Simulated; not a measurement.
{"formula": "FrAl5S8", "space_group": "C2/m", "property": "orbital make-up of the electronic states", "method": {"name": "r²SCAN, with Löwdin's projections of the states", "program": "our DFT code", "known_error": "In our tests on 61 crystals, our DFT code and VASP agreed within 0.05 eV on a centre and 1 point on a share nine times in ten, but another choice of orbitals often changes a share by 10 to 60% of itself, and typically moves a centre by 0.1 eV, or by 0.3 for an early metal's d and 0.7 for a metal's p."}, "notes": ["Our DFT code projects the states on free atoms' orbitals, made orthogonal by Löwdin's method, and our own script averages over energy, so counts and shares are approximate.", "A shell's centre is the mean energy of the middle 80% of its filled states, over all its element's atoms, and its marks are the means around their 10% and 90% points. Its count includes its share of the bonds, so a formally empty shell has one too.", "Energies are from the valence-band top, and states are counted down to −17 eV. A shell may have gaps between its marks, so its centre is a mean and needn't be a level. Weight in a distant band can pull a mark far out, and the centre too.", "The shares of the highest filled and the lowest empty state are means over any states that are degenerate with them. Those within 0.3 eV can differ, since a flatter band nearby can outweigh that state.", "The values leave out spin–orbit coupling.", "The remaining notes are on the crystal's structure and ground state.", "Nearly all the compounds of Fr from which the hull is built are copies of like elements' compounds, so a missing competing phase is likelier than usual.", "The gap in r²SCAN is typically 20 to 30% too narrow, by our tests."], "caution": "Some of these results are doubtful; see the notes after them.", "structure": {"cell": {"a": 17.947, "b": 3.57, "c": 8.874, "beta": 104.49}, "sites": [["Fr", "2a", 0, 0, 0], ["Al", "2d", 0, 0.5, 0.5], ["Al", "4i", 0.1557, 0, 0.4654], ["Al", "4i", 0.2061, 0, 0.8439], ["S", "4i", 0.0789, 0, 0.648], ["S", "4i", 0.2601, 0, 0.345], ["S", "4i", 0.3296, 0, 0.0159], ["S", "4i", 0.4143, 0, 0.6672]], "relaxed_in": "r²SCAN", "starting_structure": "a guess, made by putting other elements into another crystal's structure, with its cell estimated from like compounds, by learned potentials and a fit to DFT's volumes"}, "values": {"filled_shells": {"Al 3p": {"electrons_per_atom": 1.7, "centre_eV": null, "lower_mark_eV": null, "upper_mark_eV": -1.6}, "S 3p": {"electrons_per_atom": 4.8, "centre_eV": -2.28, "lower_mark_eV": -5.2, "upper_mark_eV": -0.5}}, "shares_within_0.3_eV_of_the_valence_band_top_percent": {"S 3p": 93, "Al 3p": 4, "the rest": 3}, "shares_within_0.3_eV_of_the_conduction_band_bottom_percent": {"Al 3p": 21, "S 3p": 16, "the rest": 63}, "shares_of_the_highest_filled_state_percent": {"S 3p": 92, "Al 3p": 4, "the rest": 3}, "shares_of_the_lowest_empty_state_percent": {"Al 3p": 23, "S 3p": 12, "the rest": 65}}, "ground_state": {"method": "r²SCAN", "program": "our DFT code", "energy_above_hull_meV_per_atom": 49, "magnetic_order": "none"}, "notes_on_the_results": {"notes": ["Part of Al 3p lies far down, among the s bands, which pull its lower mark down to −13.0 eV, and can pull its centre too, which comes out at −6.50 eV, so neither is given as a value.", "The rest of the states lies in shells that aren't named, such as most elements' outer s, or in no orbital, as between the atoms. At the conduction-band bottom it is so large that the named shells are a poor description. Most metals' empty p shells aren't projected on, so their neighbours' counts and shares take in part of that weight."]}, "run_times": {"this_property": ["Our DFT code, r²SCAN single point with density of states (14 atoms, 147 k-points, 1,792-point k-mesh for the density of states): 66 s on 16 vCPUs (Intel Xeon)."]}}